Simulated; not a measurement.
{"property": "local vibrational modes of a defect", "host": "4H-SiC", "formula": "SiC", "defect": "C on a site of Si paired with Cl on a site of C", "symbol": "C_Si–Cl_C", "charge": "+3", "space_group_of_the_host": "P6_3mc", "series": ["Local modes of C on a site of Si paired with another defect, in 4H-SiC", "Local modes of C_Si–Cl_C in 4H-SiC, by charge", "Local modes of C_Si–Cl_C(+3) across hosts"], "method": "Every value is calculated by DFT, and not measured, in the plane-wave PAW program VASP 6.6.1, and is in the meta-GGA r²SCAN unless it's under another method's name. The cell has 96 sites, on the lattice of r²SCAN in our DFT code, with one mean-value k-point, a cutoff of 500 eV and the PAW files C_GW_new, Cl_GW and Si. Its charge has a uniform background, and its forces no correction for that. Each run began with a rough one in PBEsol, from neutral atoms, whose mismatch in charge can set off a BRMIX warning there. The form and spin that it starts from were the lowest at this charge in HSE06, in a search of many sites, shapes and spins in our DFT code, on an earlier build, in which this charge is stable for some Fermi levels. That leaves out states whose carrier spreads into the host's bands. Such a search misses a lower form in about 4% of cases. r²SCAN relaxed that start, and moved the light atom (C#1) by ±0.02 Å along three axes. The other force constants began as the perfect supercell's in r²SCAN, with guessed springs for new bonds. Those that a local mode needs were then calculated, by further moves along it, until at least 95% of it lay along calculated moves. That analysis is by our own code. To compare methods, the screened hybrid HSE06 and the GGAs PBEsol and RPBE were each set to relax the defect in that cell, and to move it there along the highest of those modes, up to three (only the highest of a degenerate set), allowing for a small change in their shape. All keep that one lattice. Each method's own would change its values. There is no dispersion term, spin–orbit coupling, temperature or zero-point expansion of the lattice.", "lab_check": "For modes of heavier atoms, r²SCAN passed a check against 45 measured lines in semiconductors, with none in an oxide. It found no mode for one. Its harmonic values of the rest were 2.0% off on average and 9% at worst, and its changes between defects in one host were 8% off, with the right sign in 269 of the 270 that were over 3%. HSE06 was about 2% off, and PBEsol and RPBE 3 to 4% too low. Over both H and heavier atoms, 45 isotope shifts were 4.6% off. Most of the measured lines were read in abstracts, reviews and tables, and no mode in a gap of the host's bands was among them.", "known_error": "In 95 defects in oxides, nitrides and other crystals with wide gaps, a cell of about twice this size changed local modes by 0.5% on average and 2.6% at most, but for one that relaxed otherwise. A 2×2×2 k-mesh changed those of about 120 defects by 0.2% on average and 3% at most. Harder PAW files at 950 eV changed 115 defects' modes by 0.5% on average and 7% at most. Moving every atom changed three defects' by at most 0.2%. A mode near a band's edge can count as local in one cell and not in another, and one can be missed if it's weakly localised, above all in a gap, or if it lies mostly on a displaced neighbour. Under 1,000 cm⁻¹ HSE06's values, which come from its forces, are now and then rough. ", "definitions": "A local mode here lies outside the perfect crystal's phonon bands (over 1% above their top, or in a gap and 2.5% clear of them), and has at least 30% of its kinetic energy on the light atoms and their neighbours. The defect's other atoms may have modes of their own, which are given apart, and only where they were calculated and lie over 2% above the bands. The point group is that of the atoms within about 3 Å of the defect, to 0.05 Å. Modes that it makes degenerate are given as one, at their mean, since the cell's shape and its k-points can split them, and can lower the point group too. Wavenumbers are harmonic unless they're called anharmonic, and are for each element's commonest isotope. Whether a mode shows in infrared absorption or Raman scattering isn't calculated. A light atom's force constants and own wavenumbers are with every other atom held, along its three principal axes, and aren't lines of a spectrum. Its quartiles are those of the wavenumbers among which its kinetic energy along that axis is shared once all atoms move. Inside the host's bands these are rough, since they rest mostly on the perfect crystal's force constants, and are no sharp lines. A small v is a vacancy.", "structure_in_r²SCAN": {"shape": "One C lies 0.54 Å from a 4-fold site of Si, with 3 C at 1.52 to 1.54 Å. One Cl lies on a 4-fold site of C, with 3 Si at 2.22 to 2.23 Å and 1 C at 2.48 Å. Those two atoms are 2.48 Å apart.", "point_group": "Cs", "atoms_Å": {"C#1": "0.000 0.000 0.000", "C#2": "1.316 0.334 -0.692", "C#3": "-1.319 0.335 -0.693", "C#4": "0.000 -0.429 1.478", "Cl#5": "0.001 -2.337 -0.835"}, "largest_force_left_eV/Å": 0.004}, "electrons_in_r²SCAN": {"net_spin_μB": 0, "least_gap_within_one_spin_at_the_k_point_eV": 1.81, "energies_of_other_net_spins_above_it_unrelaxed_eV": {"2 μB": 1.78}}, "top_of_the_host's_phonon_bands_in_r²SCAN": "956 cm⁻¹, from the force constants of a perfect cell of 160 sites. Those lack the long-range field of the longest longitudinal optical waves, which may lie higher, or in a gap. Without that field a gap among the optical bands can also close, and a mode in it then isn't listed.", "local_modes": [{"r²SCAN_wavenumber_cm⁻¹": 1006, "degeneracy": 1, "lies": "5% above the host's phonon bands, but so near them that the longest longitudinal optical waves, which the cell lacks, may reach it", "shares_of_its_kinetic_energy": {"C#1": 0.51, "C#2": 0.14, "C#3": 0.12, "C#4": 0.06}, "moves_for_a_longest_of_1": {"C#1": "-1.00 -0.02 0.07", "C#2": "0.50 -0.03 -0.15", "C#3": "0.47 0.04 0.08", "C#4": "0.34 0.01 -0.03"}, "changes_of_bonds_with_those_moves": {"C#1–C#2": 1.39, "C#1–C#3": -1.26, "C#1–C#4": -0.1}, "direction_of_C#1's_move": "86° from the c axis", "isotopes_in_r²SCAN": [{"change": "¹³C in place of ¹²C at C#1", "wavenumber_cm⁻¹": 986, "shift_cm⁻¹": -19.4}], "by_method_cm⁻¹": {"r²SCAN": 1006, "HSE06": 1037, "PBEsol": 1024, "RPBE": 1011}, "methods'_range_as_%_of_their_mean": 3.0}, {"r²SCAN_wavenumber_cm⁻¹": 994, "degeneracy": 1, "lies": "4% above the host's phonon bands, but so near them that the longest longitudinal optical waves, which the cell lacks, may reach it", "shares_of_its_kinetic_energy": {"C#1": 0.43, "C#4": 0.1, "C#3": 0.1, "C#2": 0.08}, "moves_for_a_longest_of_1": {"C#1": "-0.08 0.33 -0.94", "C#2": "-0.09 -0.10 0.42", "C#3": "0.17 -0.09 0.43", "C#4": "0.03 -0.26 0.42"}, "changes_of_bonds_with_those_moves": {"C#1–C#2": -0.72, "C#1–C#3": -0.93, "C#1–C#4": 1.47}, "direction_of_C#1's_move": "20° from the c axis", "isotopes_in_r²SCAN": [{"change": "¹³C in place of ¹²C at C#1", "wavenumber_cm⁻¹": 978, "shift_cm⁻¹": -15.3}], "by_method_cm⁻¹": {"r²SCAN": 994, "HSE06": 1021, "PBEsol": 1007, "RPBE": 997}, "methods'_range_as_%_of_their_mean": 2.8}, {"r²SCAN_wavenumber_cm⁻¹": 652, "degeneracy": 1, "lies": "in the gap between the host's phonon bands, from 627 to 740 cm⁻¹", "motion": "It's mostly a motion of other atoms, with under a tenth of its kinetic energy on C#1.", "shares_of_its_kinetic_energy": {"C#4": 0.42, "C#3": 0.27}, "moves_for_a_longest_of_1": {"C#1": "-0.03 0.01 -0.12", "C#2": "-0.07 -0.15 -0.11", "C#3": "0.19 -0.74 -0.24", "C#4": "-0.03 0.82 0.58"}, "changes_of_bonds_with_those_moves": {"C#1–C#3": -0.3, "C#1–C#4": 0.44}, "by_method_cm⁻¹": {"r²SCAN": 652, "HSE06": 654, "PBEsol": 644, "RPBE": 647}, "methods'_range_as_%_of_their_mean": 1.6}, {"r²SCAN_wavenumber_cm⁻¹": 648, "degeneracy": 1, "lies": "in the gap between the host's phonon bands, from 627 to 740 cm⁻¹", "motion": "It's mostly a motion of other atoms, with under a tenth of its kinetic energy on C#1.", "shares_of_its_kinetic_energy": {"C#2": 0.47, "C#3": 0.22, "C#4": 0.05}, "moves_for_a_longest_of_1": {"C#1": "-0.07 -0.01 0.04", "C#2": "0.17 0.96 0.20", "C#3": "0.11 -0.67 -0.09", "C#4": "-0.04 -0.27 -0.19"}, "changes_of_bonds_with_those_moves": {"C#1–C#2": 0.35, "C#1–C#3": -0.24, "C#1–C#4": -0.14}, "isotopes_in_r²SCAN": [{"change": "¹³C in place of ¹²C at C#2", "no_value": "It then mixes with other modes, or no longer counts as local."}]}], "light_atoms_in_r²SCAN": [{"atom": "C#1", "neighbours_Å": {"C#2": 1.524, "C#3": 1.527, "C#4": 1.539}, "principal_axes": [{"axis": "-1.00 -0.02 0.08", "force_constant_eV/Å²": 30.2, "own_wavenumber_cm⁻¹": 827, "quartiles_cm⁻¹": [560, 1010, 1010]}, {"axis": "0.08 -0.33 0.94", "force_constant_eV/Å²": 29.0, "own_wavenumber_cm⁻¹": 811, "quartiles_cm⁻¹": [550, 910, 990]}, {"axis": "0.00 -0.94 -0.33", "force_constant_eV/Å²": 21.5, "own_wavenumber_cm⁻¹": 698, "quartiles_cm⁻¹": [600, 630, 810]}]}], "bonds_by_method_Å": {"mean from C#1 to C#2, C#3 and C#4": {"r²SCAN": 1.53, "HSE06": 1.524, "PBEsol": 1.522, "RPBE": 1.528}}, "host_crystal": {"primitive_cell_Å": ["3.0779 0.0000 0.0000", "-1.5390 2.6655 0.0000", "0.0000 0.0000 10.0772"], "supercell_matrices": {"96 sites": [[4, 2, 0], [-2, 2, 0], [1, 2, 1]]}}, "run_times": ["r²SCAN relaxation, force constants and local modes, in VASP, in the small cell (96 atoms): 3,025 s on 16 vCPUs (AMD EPYC).", "HSE06 relaxation and displacements, in VASP, in the small cell (96 atoms): 1,299 s on 32 vCPUs (AMD EPYC).", "PBEsol relaxation and displacements, in VASP, in the small cell (96 atoms): 318 s on 16 vCPUs (AMD EPYC).", "RPBE relaxation and displacements, in VASP, in the small cell (96 atoms): 344 s on 16 vCPUs (AMD EPYC).", "r²SCAN single point at another spin, in VASP, in the small cell (96 atoms): 106 s on 16 vCPUs (AMD EPYC)."]}